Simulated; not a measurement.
{"material": "F-43m ZnTe(110) on Pbam Pb₃O₄(100)", "family": "junctions of semiconductors and insulators", "design": {"substrate": "Pb3O4", "film": "ZnTe", "fit": 1}, "method": "One abrupt interface between two stoichiometric slabs in vacuum, at 0 K, with the film strained to the substrate. Indices are on the axes of each space group's standard setting. Each crystal was relaxed beforehand in r²SCAN+rVV10 in VASP. The learned potential PET-MAD ranked its faces and endings, and with D3 chose the arrangement, and but for magnetic metals and some other magnets set the film's thinning and inner displacements and each slab's far face, which DFT holds as they are. r²SCAN+rVV10 in our DFT code (PAW, 480 eV, dipole correction) relaxed up to 6 Å on each side of the interface, and the same atoms of each slab alone, for up to three pairs of endings. The values are those of the pair with the highest work of separation less the cost of its two cuts, which is the potential's less what the bare slabs gain in DFT. Band edges are those of the unstrained bulk crystals in HSE06, plus any spin–orbit shift from r²SCAN in VASP, lined up by the atoms' potentials in each slab's middle, and followed to the interface along any field there.", "check_against_measurements": {"summary": "The valence offsets were compared with published measurements on 103 pairs, whatever face was measured, and the conduction offsets on 40, many of them derived from measured gaps. They were 0.91 and 0.93 eV off (root mean square). Half of the valence offsets were within 0.38 eV, but 19 missed by over 1 eV, and the worst by 3.9 eV. Sorted afterwards, those with a face that is said to be made neutral by a partly filled plane, or with a warning of a field, did no better than predicting no change, and those with a gap of over 6 eV were about 1.2 eV off. The work and the dipole are unchecked. About a fifth of the library was added after this comparison: most of its magnets, ordered alloys and semimetals, every crystal of over 24 atoms, and those with Pr, Nd or a noble gas.", "properties": {"valence offset": {"bar": "missed, with a mean error in a change of 0.92 eV, against a bar of 0.35 and 1.76 for predicting no change", "least_change_taken_as_resolved": "0.95 eV"}, "conduction offset": {"bar": "missed, with a mean error in a change of 0.70 eV, against a bar of 0.35 and 1.42 for predicting no change", "least_change_taken_as_resolved": "0.95 eV"}}}, "known_limit": "Our DFT code often warns that a k-mesh, which is shifted off Γ, lacks the crystal's symmetry. For 107 bulk crystals with that warning, the HSE06 gaps were within 0.1 eV of VASP's. Its effect on the slabs is untested.", "warnings": ["Nothing tests how far the two crystals would react in time, or whether this interface could be grown. Other faces, endings or oxygen contents can give very different values."], "substrate": {"formula": "Pb3O4", "space_group": "Pbam", "lattice_lengths_A": [6.808, 9.883, 3.439], "face": "(100)", "cells_in_the_ending": 1, "outer_planes_before_relaxing": "O₂, Pb₃ at 1.1 Å, O₂ at 2.2 Å", "on_the_relaxed_bare_face": "each element's outermost atom lies at a depth of 0.0 Å for O and 0.9 Å for Pb", "hse06_gap_eV": 1.74, "r2scan_rvv10_gap_without_spin_orbit_coupling_eV": 1.23, "spin_orbit_coupling_included": true, "bare_ionisation_energy_eV": 6.44, "bare_electron_affinity_eV": 4.7}, "film": {"formula": "ZnTe", "space_group": "F-43m", "lattice_lengths_A": [6.085, 6.085, 6.085], "face": "(110)", "cells_in_the_ending": 1, "outer_planes_before_relaxing": "ZnTe, ZnTe at 2.2 Å", "on_the_relaxed_bare_face": "each element's outermost atom lies at a depth of 0.0 Å for Te and 0.7 Å for Zn", "note": "The lattice lengths are the unstrained crystal's, and the bare levels the strained film's.", "hse06_gap_eV": 2.03, "r2scan_rvv10_gap_without_spin_orbit_coupling_eV": 1.83, "spin_orbit_coupling_included": true, "bare_ionisation_energy_eV": 5.35, "bare_electron_affinity_eV": 3.32}, "fit": "4 cells of ZnTe(110) on 3 of Pb₃O₄(100), with [1-11] along [001], in 102.0 Å² and 219 atoms; the film is strained by −0.5% and −2.1% in the plane and +0.9% along its normal", "values": {"valence_offset_eV": 1.52, "conduction_offset_eV": 1.81, "work_of_separation_J_per_m2": 0.29, "shortest_distance_across_A": 2.02, "interface_dipole_eV": 0.43, "alignment": "staggered (type II), with the lower conduction edge in Pb₃O₄ and the higher valence edge in ZnTe"}, "standard_errors": {}, "definitions": {"valence_offset_eV": "The film's valence edge less the substrate's.", "conduction_offset_eV": "The film's conduction edge less the substrate's.", "work_of_separation_J_per_m2": "The energy to part the interface into two relaxed slabs, with the film still strained.", "shortest_distance_across_A": "The shortest distance between an atom of the substrate and one of the film.", "interface_dipole_eV": "How far joining raises the film's levels against the substrate's, from where a common vacuum level puts them."}, "search": ["the learned potential PET-MAD, with D3's dispersion, relaxed 32 placings, and has a work of separation of 0.41 J/m² for this one", "Pb₃O₄ ends, before relaxing and in one cell of its face, in O₂, Pb₃ at 1.1 Å, O₂ at 2.2 Å", "ZnTe ends, before relaxing and in one cell of its face, in ZnTe, ZnTe at 2.2 Å"], "other_endings": [], "bonding": "shortest distance across 2.02 Å (Zn–O, the film's atom first); contacts within 1.17 times their covalent radii and 0.7 Å of both atoms' shortest: Zn–O 2.0 per nm² at 2.02–2.06 Å, Te–Pb 1.0 per nm² at 3.29 Å", "structure": {"cell_A": [[-10.317, 0.0, 0.0], [-3.439, -9.883, 0.0], [0.0, 0.0, 56.0]], "symbols": "O O Pb Pb Pb O O O O Pb Pb Pb O O O O Pb Pb Pb O O O O Pb Pb Pb O O O O Pb Pb Pb O O O O Pb Pb Pb O O O O Pb Pb Pb O O O O Pb Pb Pb O O O O Pb Pb Pb O O O O Pb Pb Pb O O O O Pb Pb Pb O O O O Pb Pb Pb O O O O Pb Pb Pb O O O O Pb Pb Pb O O O O Pb Pb Pb O O O O Pb Pb Pb O O O O Pb Pb Pb O O O O Pb Pb Pb O O O O Pb Pb Pb O O O O Pb Pb Pb O O O O Pb Pb Pb O O Zn Te Zn Te Zn Te Zn Te Zn Te Zn Te Zn Te Zn Te Zn Te Zn Te Zn Te Zn Te Zn Te Zn Te Zn Te Zn Te Zn Te Zn Te Zn Te Zn Te Zn Te Zn Te Zn Te Zn Te Zn Te Zn Te Zn Te Zn Te Zn Te Zn Te Zn Te Zn Te Zn Te Zn Te Zn Te Zn Te", "substrate_atoms": 147, "positions_from_the_learned_potential_A": [[-8.59, -8.88, 6.84], [-10.32, -1.88, 6.87], [-8.6, -6.78, 7.89], [-10.31, -9.83, 7.75], [-8.6, -2.94, 7.85], [-10.31, -7.9, 8.89], [-8.6, -0.9, 8.93], [-8.6, -5.84, 10.13], [-10.32, -3.04, 10.22], [-8.59, -8.05, 11.21], [-10.32, -4.93, 11.24], [-8.6, -1.83, 11.25], [-10.32, -6.85, 12.25], [-8.6, -4.05, 12.34], [-8.6, -8.99, 13.53], [-10.32, -1.91, 13.63], [-8.6, -6.79, 14.59], [-6.88, 0.0, 14.64], [-8.6, -3.09, 14.69], [-10.32, -7.97, 15.65], [-8.6, -0.89, 15.75], [-8.6, -5.83, 16.94], [-10.32, -3.03, 17.03], [-8.6, -8.04, 17.99], [-10.32, -4.94, 18.04], [-8.6, -1.85, 18.1], [-10.32, -6.85, 19.05], [-8.6, -4.05, 19.15], [-8.6, -8.99, 20.34], [-10.32, -1.91, 20.44], [-8.6, -6.79, 21.39], [-6.88, 0.0, 21.45], [-8.6, -3.09, 21.5], [-10.32, -7.97, 22.46], [-8.6, -0.89, 22.56], [-8.6, -5.83, 23.74], [-10.32, -3.03, 23.84], [-8.61, -8.03, 24.72], [-10.33, -4.94, 24.85], [-8.6, -1.83, 24.82], [-10.29, -6.84, 25.9], [-8.59, -4.06, 25.96], [-8.79, -9.07, 27.1], [-10.37, -2.05, 27.24], [-8.75, -6.88, 28.05], [-6.91, -0.04, 28.43], [-8.61, -3.14, 28.19], [-10.35, -7.95, 29.28], [-8.67, -1.04, 29.21], [-5.15, -8.88, 6.84], [-6.88, -1.88, 6.87], [-5.16, -6.78, 7.89], [-6.88, -9.83, 7.75], [-5.16, -2.94, 7.85], [-6.88, -7.9, 8.89], [-5.16, -0.9, 8.93], [-5.16, -5.84, 10.13], [-6.88, -3.04, 10.22], [-5.16, -8.05, 11.21], [-6.88, -4.93, 11.24], [-5.16, -1.83, 11.25], [-6.88, -6.85, 12.25], [-5.16, -4.05, 12.34], [-5.16, -8.99, 13.53], [-6.88, -1.91, 13.63], [-5.16, -6.79, 14.59], [-3.44, 0.0, 14.64], [-5.16, -3.09, 14.69], [-6.88, -7.97, 15.65], [-5.16, -0.89, 15.75], [-5.16, -5.83, 16.94], [-6.88, -3.03, 17.03], [-5.16, -8.04, 17.99], [-6.88, -4.94, 18.04], [-5.16, -1.85, 18.1], [-6.88, -6.85, 19.05], [-5.16, -4.05, 19.15], [-5.16, -8.99, 20.34], [-6.88, -1.91, 20.44], [-5.16, -6.79, 21.39], [-3.44, 0.0, 21.45], [-5.16, -3.09, 21.5], [-6.88, -7.97, 22.46], [-5.16, -0.89, 22.56], [-5.16, -5.83, 23.74], [-6.88, -3.03, 23.84], [-5.13, -8.07, 24.63], [-6.88, -4.95, 24.84], [-5.16, -1.8, 24.83], [-6.84, -6.88, 25.87], [-5.18, -4.1, 26.01], [-5.04, -9.02, 27.03], [-6.83, -1.93, 27.31], [-5.18, -6.89, 27.88], [-3.47, -0.03, 28.08], [-5.15, -3.16, 28.17], [-6.9, -7.95, 28.8], [-5.0, -0.81, 29.47], [-12.03, -8.88, 6.84], [-3.44, -1.88, 6.87], [-12.04, -6.78, 7.89], [-3.44, -9.83, 7.75], [-1.72, -2.94, 7.85], [-3.44, -7.9, 8.89], [-1.72, -0.9, 8.93], [-12.04, -5.84, 10.13], [-3.44, -3.04, 10.22], [-12.03, -8.05, 11.21], [-3.44, -4.93, 11.24], [-1.72, -1.83, 11.25], [-3.44, -6.85, 12.25], [-1.72, -4.05, 12.34], [-12.04, -8.99, 13.53], [-3.44, -1.91, 13.63], [-12.04, -6.79, 14.59], [0.0, 0.0, 14.64], [-1.72, -3.09, 14.69], [-3.44, -7.97, 15.65], [-1.72, -0.89, 15.75], [-12.04, -5.83, 16.94], [-3.44, -3.03, 17.03], [-12.04, -8.04, 17.99], [-3.44, -4.94, 18.04], [-1.72, -1.85, 18.1], [-3.44, -6.85, 19.05], [-1.72, -4.05, 19.15], [-12.04, -8.99, 20.34], [-3.44, -1.91, 20.44], [-12.04, -6.79, 21.39], [0.0, 0.0, 21.45], [-1.72, -3.09, 21.5], [-3.44, -7.97, 22.46], [-1.72, -0.89, 22.56], [-12.04, -5.83, 23.74], [-3.44, -3.03, 23.84], [-12.03, -8.04, 24.97], [-3.43, -4.94, 24.84], [-1.72, -1.84, 24.86], [-3.47, -6.85, 25.84], [-1.73, -4.07, 25.97], [-12.17, -8.88, 27.32], [-3.52, -1.97, 27.12], [-12.19, -6.96, 28.54], [-0.08, -0.1, 28.33], [-1.78, -3.12, 28.25], [-3.62, -8.14, 29.54], [-1.85, -0.96, 29.21], [-8.13, -2.5, 48.41], [-7.13, -7.67, 49.16], [-7.85, -6.61, 46.87], [-7.03, -4.12, 46.75], [-4.43, -7.82, 44.59], [-7.04, -7.8, 44.64], [-7.86, -6.59, 42.45], [-7.03, -4.11, 42.45], [-7.86, -2.89, 40.28], [-7.03, -7.82, 40.28], [-7.86, -6.59, 38.11], [-7.03, -4.11, 38.11], [-7.89, -2.89, 35.95], [-7.02, -7.88, 36.02], [-7.77, -6.75, 33.79], [-6.96, -4.23, 33.9], [-8.08, -2.58, 32.32], [-7.05, -7.69, 31.53], [-11.57, -4.97, 48.41], [-7.13, -0.26, 49.16], [-11.29, -9.08, 46.87], [-10.47, -6.59, 46.75], [-4.43, -0.41, 44.59], [-7.04, -0.39, 44.64], [-11.3, -9.06, 42.45], [-10.47, -6.58, 42.45], [-11.3, -5.36, 40.28], [-7.03, -0.4, 40.28], [-11.3, -9.06, 38.11], [-10.47, -6.58, 38.11], [-11.29, -5.3, 35.97], [-7.01, -0.43, 36.01], [-11.41, -9.01, 33.96], [-10.41, -6.6, 33.89], [-11.56, -5.06, 32.2], [-7.2, -0.29, 31.83], [-4.69, -7.44, 48.41], [-10.57, -2.73, 49.16], [-0.97, -1.67, 46.87], [-3.59, -9.06, 46.75], [-7.87, -2.88, 44.59], [-10.48, -2.86, 44.64], [-0.98, -1.65, 42.45], [-3.59, -9.05, 42.45], [-4.42, -7.83, 40.28], [-10.47, -2.87, 40.28], [-0.98, -1.65, 38.11], [-3.59, -9.05, 38.11], [-4.42, -7.83, 35.89], [-10.5, -2.81, 35.9], [-1.04, -1.59, 33.65], [-3.66, -8.97, 33.66], [-4.4, -7.78, 31.32], [-10.46, -2.87, 31.5], [-4.69, -0.03, 48.41], [-3.69, -5.2, 49.16], [-4.41, -4.14, 46.87], [-3.59, -1.65, 46.75], [-11.31, -5.35, 44.59], [-3.6, -5.33, 44.64], [-4.42, -4.12, 42.45], [-3.59, -1.64, 42.45], [-4.42, -0.42, 40.28], [-3.59, -5.35, 40.28], [-4.42, -4.12, 38.11], [-3.59, -1.64, 38.11], [-4.39, -0.49, 35.84], [-3.59, -5.33, 35.92], [-4.35, -4.09, 33.69], [-3.64, -1.58, 33.56], [-4.67, -0.21, 31.34], [-3.65, -5.21, 31.41]], "relaxed_positions_A": [[-8.59, -8.88, 6.84], [-10.32, -1.88, 6.87], [-8.6, -6.78, 7.89], [-10.31, -9.83, 7.75], [-8.6, -2.94, 7.85], [-10.31, -7.9, 8.89], [-8.6, -0.9, 8.93], [-8.6, -5.84, 10.13], [-10.32, -3.04, 10.22], [-8.59, -8.05, 11.21], [-10.32, -4.93, 11.24], [-8.6, -1.83, 11.25], [-10.32, -6.85, 12.25], [-8.6, -4.05, 12.34], [-8.6, -8.99, 13.53], [-10.32, -1.91, 13.63], [-8.6, -6.79, 14.59], [-6.88, 0.0, 14.64], [-8.6, -3.09, 14.69], [-10.32, -7.97, 15.65], [-8.6, -0.89, 15.75], [-8.6, -5.83, 16.94], [-10.32, -3.03, 17.03], [-8.6, -8.04, 17.99], [-10.32, -4.94, 18.04], [-8.6, -1.85, 18.1], [-10.32, -6.85, 19.05], [-8.6, -4.05, 19.15], [-8.6, -8.99, 20.34], [-10.32, -1.91, 20.44], [-8.6, -6.79, 21.39], [-6.88, 0.0, 21.45], [-8.6, -3.09, 21.5], [-10.32, -7.97, 22.46], [-8.6, -0.89, 22.56], [-8.6, -5.83, 23.74], [-10.32, -3.03, 23.84], [-8.62, -8.03, 24.76], [-10.33, -4.94, 24.85], [-8.6, -1.86, 24.87], [-10.3, -6.82, 25.89], [-8.59, -4.04, 25.94], [-8.8, -9.03, 27.12], [-10.38, -2.05, 27.23], [-8.73, -6.85, 28.09], [-6.92, -0.01, 28.52], [-8.62, -3.1, 28.25], [-10.33, -7.91, 29.3], [-8.72, -1.01, 29.21], [-5.15, -8.88, 6.84], [-6.88, -1.88, 6.87], [-5.16, -6.78, 7.89], [-6.88, -9.83, 7.75], [-5.16, -2.94, 7.85], [-6.88, -7.9, 8.89], [-5.16, -0.9, 8.93], [-5.16, -5.84, 10.13], [-6.88, -3.04, 10.22], [-5.16, -8.05, 11.21], [-6.88, -4.93, 11.24], [-5.16, -1.83, 11.25], [-6.88, -6.85, 12.25], [-5.16, -4.05, 12.34], [-5.16, -8.99, 13.53], [-6.88, -1.91, 13.63], [-5.16, -6.79, 14.59], [-3.44, 0.0, 14.64], [-5.16, -3.09, 14.69], [-6.88, -7.97, 15.65], [-5.16, -0.89, 15.75], [-5.16, -5.83, 16.94], [-6.88, -3.03, 17.03], [-5.16, -8.04, 17.99], [-6.88, -4.94, 18.04], [-5.16, -1.85, 18.1], [-6.88, -6.85, 19.05], [-5.16, -4.05, 19.15], [-5.16, -8.99, 20.34], [-6.88, -1.91, 20.44], [-5.16, -6.79, 21.39], [-3.44, 0.0, 21.45], [-5.16, -3.09, 21.5], [-6.88, -7.97, 22.46], [-5.16, -0.89, 22.56], [-5.16, -5.83, 23.74], [-6.88, -3.03, 23.84], [-5.14, -8.06, 24.66], [-6.88, -4.95, 24.85], [-5.16, -1.85, 24.91], [-6.85, -6.87, 25.84], [-5.18, -4.07, 25.98], [-5.04, -9.0, 26.99], [-6.83, -1.89, 27.35], [-5.15, -6.86, 27.93], [-3.47, -0.0, 28.04], [-5.15, -3.07, 28.28], [-6.88, -7.93, 28.76], [-4.94, -0.85, 29.44], [-12.03, -8.88, 6.84], [-3.44, -1.88, 6.87], [-12.04, -6.78, 7.89], [-3.44, -9.83, 7.75], [-1.72, -2.94, 7.85], [-3.44, -7.9, 8.89], [-1.72, -0.9, 8.93], [-12.04, -5.84, 10.13], [-3.44, -3.04, 10.22], [-12.03, -8.05, 11.21], [-3.44, -4.93, 11.24], [-1.72, -1.83, 11.25], [-3.44, -6.85, 12.25], [-1.72, -4.05, 12.34], [-12.04, -8.99, 13.53], [-3.44, -1.91, 13.63], [-12.04, -6.79, 14.59], [0.0, 0.0, 14.64], [-1.72, -3.09, 14.69], [-3.44, -7.97, 15.65], [-1.72, -0.89, 15.75], [-12.04, -5.83, 16.94], [-3.44, -3.03, 17.03], [-12.04, -8.04, 17.99], [-3.44, -4.94, 18.04], [-1.72, -1.85, 18.1], [-3.44, -6.85, 19.05], [-1.72, -4.05, 19.15], [-12.04, -8.99, 20.34], [-3.44, -1.91, 20.44], [-12.04, -6.79, 21.39], [0.0, 0.0, 21.45], [-1.72, -3.09, 21.5], [-3.44, -7.97, 22.46], [-1.72, -0.89, 22.56], [-12.04, -5.83, 23.74], [-3.44, -3.03, 23.84], [-12.04, -8.05, 25.0], [-3.43, -4.94, 24.84], [-1.71, -1.87, 24.92], [-3.47, -6.84, 25.84], [-1.73, -4.06, 25.96], [-12.14, -8.85, 27.33], [-3.53, -1.96, 27.11], [-12.18, -6.93, 28.56], [-0.08, -0.07, 28.3], [-1.78, -3.08, 28.31], [-3.65, -8.12, 29.5], [-1.86, -0.93, 29.18], [-8.12, -2.52, 48.4], [-7.12, -7.69, 49.15], [-7.84, -6.63, 46.86], [-7.02, -4.14, 46.74], [-4.42, -7.84, 44.58], [-7.03, -7.82, 44.63], [-7.85, -6.61, 42.44], [-7.02, -4.13, 42.44], [-7.85, -2.91, 40.27], [-7.02, -7.84, 40.27], [-7.85, -6.61, 38.1], [-7.02, -4.13, 38.1], [-7.87, -2.91, 35.96], [-7.0, -7.91, 36.01], [-7.76, -6.77, 33.81], [-6.95, -4.25, 33.9], [-8.05, -2.64, 32.29], [-7.07, -7.68, 31.54], [-11.56, -4.99, 48.4], [-7.12, -0.28, 49.15], [-11.28, -9.1, 46.86], [-10.46, -6.61, 46.74], [-4.42, -0.43, 44.58], [-7.03, -0.41, 44.63], [-11.29, -9.08, 42.44], [-10.46, -6.6, 42.44], [-11.29, -5.38, 40.27], [-7.02, -0.42, 40.27], [-11.29, -9.08, 38.1], [-10.46, -6.6, 38.1], [-11.29, -5.32, 35.98], [-7.0, -0.44, 35.97], [-11.41, -9.04, 33.93], [-10.4, -6.64, 33.89], [-11.52, -5.11, 32.19], [-7.14, -0.34, 31.78], [-4.68, -7.46, 48.4], [-10.56, -2.75, 49.15], [-0.96, -1.69, 46.86], [-3.58, -9.08, 46.74], [-7.86, -2.9, 44.58], [-10.47, -2.88, 44.63], [-0.97, -1.67, 42.44], [-3.58, -9.07, 42.44], [-4.41, -7.85, 40.27], [-10.46, -2.89, 40.27], [-0.97, -1.67, 38.1], [-3.58, -9.07, 38.1], [-4.4, -7.85, 35.88], [-10.48, -2.83, 35.87], [-1.01, -1.62, 33.65], [-3.66, -9.0, 33.61], [-4.44, -7.76, 31.33], [-10.45, -2.92, 31.46], [-4.68, -0.05, 48.4], [-3.68, -5.22, 49.15], [-4.4, -4.16, 46.86], [-3.58, -1.66, 46.74], [-11.3, -5.37, 44.58], [-3.59, -5.35, 44.63], [-4.41, -4.14, 42.44], [-3.58, -1.66, 42.44], [-4.41, -0.44, 40.27], [-3.58, -5.36, 40.27], [-4.41, -4.14, 38.1], [-3.58, -1.66, 38.1], [-4.38, -0.51, 35.84], [-3.57, -5.35, 35.9], [-4.33, -4.11, 33.68], [-3.61, -1.6, 33.54], [-4.6, -0.23, 31.38], [-3.63, -5.21, 31.37]], "largest_force_eV_per_A": 0.032}, "run_times": ["structure search with the learned potential PET-MAD and D3 (219 atoms): 524 s on 16 vCPUs (AMD EPYC).", "r²SCAN+rVV10 potentials and edges of a bulk crystal in our DFT code, 2 runs (2 to 14 atoms): 4 to 8 s each on 16 vCPUs (AMD EPYC).", "HSE06 band edges of a bulk crystal in our DFT code, 2 runs (2 to 14 atoms): 11 to 26 s each on 16 vCPUs (Intel Xeon).", "r²SCAN+rVV10 relaxation of a slab in our DFT code, 3 runs (72 to 219 atoms): 93 to 908 s each on 16 vCPUs (AMD EPYC, Intel Xeon).", "r²SCAN+rVV10 single point of a slab in our DFT code, 3 runs (72 to 219 atoms): 28 to 399 s each on 16 vCPUs (AMD EPYC, Intel Xeon)."]}